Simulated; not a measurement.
{"material": "Pm-3m ScPd₃(100) on P2₁/c ZrO₂(111)", "family": "metals on semiconductors and insulators", "design": {"substrate": "ZrO2", "film": "ScPd3", "fit": 1}, "method": "One abrupt interface between two stoichiometric slabs in vacuum, at 0 K, with the film strained to the substrate. Indices are on the axes of each space group's standard setting. Each crystal was relaxed beforehand in r²SCAN+rVV10 in VASP. The learned potential PET-MAD ranked its faces and endings, and with D3 chose the arrangement, and but for magnetic metals and some other magnets set the film's thinning and inner displacements and each slab's far face, which DFT holds as they are. r²SCAN+rVV10 in our DFT code (PAW, 480 eV, dipole correction) relaxed up to 6 Å on each side of the interface, and the same atoms of each slab alone, for up to three pairs of endings. The values are those of the pair with the highest work of separation less the cost of its two cuts, which is the potential's less what the bare slabs gain in DFT. Band edges are those of the unstrained bulk crystals in HSE06, plus any spin–orbit shift from r²SCAN in VASP, lined up by the atoms' potentials in each slab's middle, and followed to the interface along any field there.", "check_against_measurements": {"summary": "The barriers were compared with published measurements on 249 pairs, whatever face was measured and with a pair's two barriers related by its measured gap, and were 0.45 eV off for electrons and 0.53 for holes (root mean square), with the largest misses on wide gaps. Their differences between two substrates under one metal beat predicting none, though for electrons only narrowly without the gaps of over 5 eV, but those between two metals on one substrate didn't: they were 0.44 eV off against 0.38, though 70% of those measured at 0.2 eV or more had the right sign. The works were compared with those of 62 pairs, mostly from liquid drops on ceramics or glass and then raised by 28% (the median by which the solid metals' calculated surface energies exceed their liquids' measured surface tensions), and were 0.76 J/m² too high on average, most of all on nitrides, SiC and diamond, and their differences were worse than predicting none (1.04 against 0.54 J/m²). The dipole is unchecked. Where two metals' barriers were calculated to differ by 0.65 eV or more, the measured difference was typically a third of that, so a ranking of metals is the calculation's, and may not hold in real contacts. The 25 electron barriers that were calculated at 0.6 eV or less, with 1.5 eV or more for holes, were 0.5 eV too low on average. About a fifth of the library was added after this comparison: most of its magnets, ordered alloys and semimetals, every crystal of over 24 atoms, and those with Pr, Nd or a noble gas. Eleven electron barriers with those metals, seven of them Cr's, were then 0.77 eV off, or 0.43 without Cr on BN, which was 2.2 eV too low. Three more were stopped unfinished.", "properties": {"electron barrier": {"bar": "missed, with an error in a change of substrate of 0.63 eV, against a bar of 0.40 and 1.31 for predicting no change", "least_change_taken_as_resolved": "0.65 eV"}, "hole barrier": {"bar": "missed, with an error in a change of substrate of 0.80 eV, against a bar of 0.40 and 1.71 for predicting no change", "least_change_taken_as_resolved": "0.8 eV"}}, "failed": {"a barrier's change between two metals on one substrate": "an error of 0.44 eV, against a bar of 0.40 and 0.38 for predicting no change", "work of separation": "an error in a change of 1.04 J/m², against a bar of 0.45 and 0.54 for predicting no change"}}, "known_limit": "Against measurements of liquid metals on crystals with a gap, this method's works of separation did worse than predicting no change. They are those of ideal, clean faces, and can be many times the measured ones, above all on diamond, SiC and nitrides.", "warnings": ["Nothing tests how far the two crystals would react in time, or whether this interface could be grown. Other faces, endings or oxygen contents can give very different values."], "substrate": {"formula": "ZrO2", "space_group": "P2_1/c", "lattice_lengths_A": [5.141, 5.22, 5.318], "face": "(111)", "cells_in_the_ending": 1, "outer_planes_before_relaxing": "O₂, O₂ at 0.6 Å, Zr₃ at 1.1 Å, Zr at 1.4 Å", "on_the_relaxed_bare_face": "each element's outermost atom lies at a depth of 0.0 Å for O and 0.9 Å for Zr", "hse06_gap_eV": 5.2, "r2scan_rvv10_gap_without_spin_orbit_coupling_eV": 4.13, "spin_orbit_coupling_included": true, "bare_ionisation_energy_eV": 7.91, "bare_electron_affinity_eV": 2.71}, "film": {"formula": "ScPd3", "space_group": "Pm-3m", "lattice_lengths_A": [3.966, 3.966, 3.966], "face": "(100)", "cells_in_the_ending": 1, "outer_planes_before_relaxing": "ScPd, Pd₂ at 2.0 Å", "on_the_relaxed_bare_face": "each element's outermost atom lies at a depth of 0.0 Å for Pd and 0.1 Å for Sc", "note": "The lattice lengths are the unstrained crystal's, and the bare levels the strained film's.", "bare_work_function_eV": 4.08}, "fit": "6 cells of ScPd₃(100) on 2 of ZrO₂(111), with [010] along [10-1], in 99.2 Å² and 240 atoms; the film is strained by +4.8% and +0.3% in the plane and −2.5% along its normal", "values": {"electron_barrier_eV": 1.14, "hole_barrier_eV": 4.06, "work_of_separation_J_per_m2": 1.7, "shortest_distance_across_A": 1.98, "interface_dipole_eV": 0.23}, "standard_errors": {}, "definitions": {"electron_barrier_eV": "The substrate's conduction edge less the Fermi level.", "hole_barrier_eV": "The Fermi level less the substrate's valence edge.", "work_of_separation_J_per_m2": "The energy to part the interface into two relaxed slabs, with the film still strained.", "shortest_distance_across_A": "The shortest distance between an atom of the substrate and one of the film.", "interface_dipole_eV": "How far joining raises the film's levels against the substrate's, from where a common vacuum level puts them."}, "search": ["the learned potential PET-MAD, with D3's dispersion, relaxed 32 placings of 2 pairs of endings, and has a work of separation of 1.94 J/m² for this one", "ZrO₂ ends, before relaxing and in one cell of its face, in O₂, O₂ at 0.6 Å, Zr₃ at 1.1 Å, Zr at 1.4 Å", "ScPd₃ ends, before relaxing and in one cell of its face, in ScPd, Pd₂ at 2.0 Å"], "other_endings": ["in the same DFT with ScPd₃ ending in Pd₂, ScPd at 2.0 Å, which ranks 0.55 J/m² behind: electron barrier 1.68 eV, hole barrier 3.52 eV, dipole +0.36 eV and work of separation 1.14 J/m², with a bare work function of 4.76 eV for ScPd₃ and Pd–O nearest across (its joined cell's furthest atom, of O, moved 0.31 Å)"], "bonding": "shortest distance across 1.98 Å (Sc–O, the film's atom first); contacts within 1.17 times their covalent radii and 0.7 Å of both atoms' shortest: Sc–O 7.1 per nm² at 1.98–2.21 Å, Pd–O 2.0 per nm² at 2.32–2.36 Å, Pd–Zr 5.0 per nm² at 2.68–3.00 Å", "structure": {"cell_A": [[4.211, 6.769, 0.0], [-10.443, 6.769, 0.0], [0.0, 0.0, 44.8]], "symbols": "O O O O Zr Zr Zr Zr O O O O O O O O Zr Zr Zr Zr O O O O O O O O Zr Zr Zr Zr O O O O O O O O Zr Zr Zr Zr O O O O O O O O Zr Zr Zr Zr O O O O O O O O Zr Zr Zr Zr O O O O O O O O Zr Zr Zr Zr O O O O O O O O Zr Zr Zr Zr O O O O O O O O Zr Zr Zr Zr O O O O O O O O Zr Zr Zr Zr O O O O O O O O Zr Zr Zr Zr O O O O O O O O Zr Zr Zr Zr O O O O O O O O Zr Zr Zr Zr O O O O O O O O Zr Zr Zr Zr O O O O Pd Pd Sc Pd Pd Pd Sc Pd Pd Pd Sc Pd Pd Pd Sc Pd Pd Pd Sc Pd Pd Pd Sc Pd Pd Pd Sc Pd Pd Pd Sc Pd Pd Pd Sc Pd Pd Pd Sc Pd Pd Pd Sc Pd Pd Pd Sc Pd Pd Pd Sc Pd Pd Pd Sc Pd Pd Pd Sc Pd Pd Pd Sc Pd Pd Pd Sc Pd Pd Pd Sc Pd", "substrate_atoms": 168, "positions_from_the_learned_potential_A": [[-4.32, 8.19, 7.19], [-7.26, 8.88, 7.45], [-2.03, 6.33, 7.5], [1.49, 5.47, 7.7], [3.32, 6.47, 8.13], [-7.61, 6.9, 8.19], [-5.36, 9.42, 8.38], [1.76, 3.42, 8.46], [-6.76, 11.07, 8.79], [-0.31, 3.42, 8.84], [-5.66, 7.64, 9.31], [-8.63, 8.32, 9.45], [-0.54, 5.91, 9.98], [3.84, 6.56, 10.18], [1.68, 4.11, 10.4], [-5.33, 9.89, 10.6], [-0.35, 4.11, 10.92], [-6.85, 11.35, 11.03], [-8.92, 7.32, 11.2], [-5.02, 7.77, 11.31], [-0.0, 2.0, 11.64], [-7.02, 7.74, 11.84], [-1.9, 5.33, 12.04], [2.57, 6.01, 12.3], [-7.33, 10.33, 12.76], [0.25, 4.26, 13.02], [-5.08, 8.65, 13.26], [-8.98, 7.6, 13.43], [-7.07, 8.57, 13.8], [-0.05, 2.28, 13.88], [2.12, 5.0, 14.04], [-1.3, 5.48, 14.11], [0.6, 6.45, 14.48], [-6.41, 12.17, 14.66], [1.82, 3.02, 14.89], [-1.04, 3.73, 15.15], [-0.5, 1.24, 15.6], [-6.47, 8.72, 15.86], [-1.36, 6.34, 16.1], [2.07, 5.28, 16.27], [-6.47, 13.03, 16.64], [0.55, 6.74, 16.72], [-4.6, 9.45, 16.88], [-8.03, 9.93, 16.95], [-6.12, 10.91, 17.32], [0.43, 3.08, 17.5], [-4.91, 7.48, 17.73], [-7.77, 8.18, 17.99], [0.11, 5.7, 18.44], [-2.76, 6.4, 18.7], [2.35, 4.03, 18.94], [-4.66, 9.74, 19.11], [0.37, 3.95, 19.48], [-6.17, 11.2, 19.56], [-8.21, 7.14, 19.72], [-4.31, 7.62, 19.79], [0.72, 1.83, 20.16], [-6.3, 7.54, 20.34], [-1.19, 5.16, 20.57], [3.28, 5.87, 20.83], [-6.62, 10.16, 21.34], [0.99, 4.08, 21.55], [-4.37, 8.46, 21.82], [-8.25, 7.44, 22.0], [-6.35, 8.4, 22.37], [0.68, 2.13, 22.34], [2.85, 4.84, 22.53], [-0.61, 5.31, 22.58], [1.27, 6.25, 22.96], [-5.69, 12.07, 23.22], [-7.91, 9.67, 23.51], [-0.45, 3.51, 23.54], [0.32, 1.15, 24.17], [-5.7, 8.55, 24.47], [-0.65, 6.05, 24.66], [2.77, 5.22, 24.76], [-2.66, 6.02, 25.15], [1.22, 6.58, 25.13], [-0.78, 2.54, 25.29], [-7.34, 9.97, 25.54], [-5.39, 10.86, 25.89], [0.87, 3.4, 26.1], [-4.11, 7.19, 26.25], [-7.28, 8.16, 26.38], [-1.21, 1.42, 7.19], [0.07, 8.88, 7.45], [-9.36, 6.33, 7.5], [-5.83, 5.47, 7.7], [-4.01, 6.47, 8.13], [-0.28, 6.9, 8.19], [-2.24, 2.65, 8.38], [-1.36, 10.19, 8.46], [-3.65, 4.3, 8.79], [-3.43, 10.19, 8.84], [1.67, 7.64, 9.31], [-1.3, 8.32, 9.45], [-7.87, 5.91, 9.98], [-3.48, 6.56, 10.18], [-5.65, 4.11, 10.4], [-2.21, 3.12, 10.6], [-3.47, 10.88, 10.92], [-3.73, 4.58, 11.03], [-1.59, 7.32, 11.2], [2.31, 7.77, 11.31], [-3.12, 8.77, 11.64], [0.31, 7.74, 11.84], [-5.02, 12.1, 12.04], [-4.76, 6.01, 12.3], [-4.21, 3.56, 12.76], [-2.87, 11.03, 13.02], [-1.97, 1.88, 13.26], [-1.65, 7.6, 13.43], [0.25, 8.57, 13.8], [-3.17, 9.05, 13.88], [-5.21, 5.0, 14.04], [-4.42, 12.25, 14.11], [-6.72, 6.45, 14.48], [-3.29, 5.4, 14.66], [-1.3, 9.79, 14.89], [-4.16, 10.49, 15.15], [-3.61, 8.01, 15.6], [0.85, 8.72, 15.86], [-8.69, 6.34, 16.1], [-5.26, 5.28, 16.27], [-3.35, 6.26, 16.64], [-6.78, 6.74, 16.72], [-1.49, 2.68, 16.88], [-0.7, 9.93, 16.95], [-3.0, 4.14, 17.32], [-2.69, 9.85, 17.5], [2.42, 7.48, 17.73], [-0.44, 8.18, 17.99], [-7.22, 5.7, 18.44], [-5.87, 13.17, 18.7], [-4.97, 4.03, 18.94], [-1.54, 2.97, 19.11], [-2.75, 10.72, 19.48], [-3.06, 4.43, 19.56], [-0.88, 7.14, 19.72], [-1.19, 0.85, 19.79], [-2.4, 8.6, 20.16], [1.03, 7.54, 20.34], [-4.3, 11.93, 20.57], [-4.05, 5.87, 20.83], [-3.49, 3.41, 21.31], [-2.17, 10.86, 21.59], [-1.24, 1.64, 21.8], [-0.95, 7.42, 21.97], [0.96, 8.41, 22.24], [-2.48, 8.88, 22.41], [-4.53, 4.86, 22.55], [-7.92, 5.31, 22.66], [-6.04, 6.3, 23.05], [-2.62, 5.31, 23.17], [-0.59, 9.62, 23.38], [-3.45, 10.31, 23.73], [-2.82, 7.86, 24.19], [1.51, 8.45, 24.3], [-7.96, 6.1, 24.74], [-4.62, 5.07, 24.83], [-5.78, 12.94, 25.19], [-6.11, 6.64, 25.35], [-3.83, 9.25, 25.47], [-4.19, 2.93, 25.34], [-2.37, 3.9, 25.62], [-1.86, 9.64, 26.14], [3.04, 7.43, 26.24], [0.38, 7.93, 26.55], [-1.85, 5.05, 37.61], [-2.54, 7.87, 37.6], [-3.59, 6.18, 35.82], [-0.8, 6.74, 35.74], [-1.86, 5.05, 33.84], [-2.54, 7.87, 33.84], [-3.56, 6.13, 31.97], [-0.76, 6.77, 31.93], [-1.82, 5.07, 30.05], [-2.49, 7.83, 30.04], [-3.77, 6.35, 28.14], [-0.95, 6.54, 27.97], [1.63, 2.8, 37.61], [0.94, 5.62, 37.6], [-0.11, 3.92, 35.82], [2.68, 4.49, 35.74], [1.62, 2.8, 33.84], [0.94, 5.61, 33.84], [-0.12, 3.94, 31.93], [2.64, 4.49, 31.93], [1.59, 2.76, 29.94], [0.95, 5.7, 29.96], [0.26, 4.02, 27.99], [2.81, 4.55, 28.18], [-5.34, 7.31, 37.61], [-6.02, 10.13, 37.6], [-7.07, 8.44, 35.82], [-4.28, 9.0, 35.74], [-5.34, 7.31, 33.84], [-6.02, 10.13, 33.84], [-7.11, 8.42, 31.98], [-4.28, 8.98, 31.95], [-5.36, 7.23, 30.09], [-6.04, 10.15, 30.09], [-7.11, 8.3, 28.35], [-4.29, 9.0, 28.36], [0.25, 8.44, 37.61], [-4.65, 4.49, 37.6], [-1.49, 9.56, 35.82], [-2.91, 3.36, 35.74], [0.25, 8.44, 33.84], [-4.65, 4.49, 33.84], [-1.46, 9.57, 31.96], [-2.89, 3.34, 31.9], [0.26, 8.48, 29.92], [-4.59, 4.45, 29.92], [-1.57, 9.52, 28.15], [-2.58, 3.89, 27.81], [3.73, 6.18, 37.61], [-1.17, 2.23, 37.6], [1.99, 7.31, 35.82], [0.57, 1.1, 35.74], [3.73, 6.18, 33.84], [-1.17, 2.23, 33.84], [2.02, 7.34, 31.93], [0.56, 1.16, 31.92], [3.7, 6.23, 30.07], [-1.14, 2.29, 29.81], [1.89, 7.54, 28.04], [-9.83, 7.34, 27.89], [-3.23, 10.69, 37.61], [-8.13, 6.74, 37.6], [-4.97, 11.82, 35.82], [-6.39, 5.62, 35.74], [-3.23, 10.69, 33.84], [-8.13, 6.74, 33.84], [-5.01, 11.83, 32.0], [-6.39, 5.59, 31.96], [-3.19, 10.69, 30.08], [-8.2, 6.64, 30.02], [-4.93, 11.49, 27.94], [-6.44, 5.57, 28.12]], "relaxed_positions_A": [[-4.32, 8.19, 7.19], [-7.26, 8.88, 7.45], [-2.03, 6.33, 7.5], [1.49, 5.47, 7.7], [3.32, 6.47, 8.13], [-7.61, 6.9, 8.19], [-5.36, 9.42, 8.38], [1.76, 3.42, 8.46], [-6.76, 11.07, 8.79], [-0.31, 3.42, 8.84], [-5.66, 7.64, 9.31], [-8.63, 8.32, 9.45], [-0.54, 5.91, 9.98], [3.84, 6.56, 10.18], [1.68, 4.11, 10.4], [-5.33, 9.89, 10.6], [-0.35, 4.11, 10.92], [-6.85, 11.35, 11.03], [-8.92, 7.32, 11.2], [-5.02, 7.77, 11.31], [-0.0, 2.0, 11.64], [-7.02, 7.74, 11.84], [-1.9, 5.33, 12.04], [2.57, 6.01, 12.3], [-7.33, 10.33, 12.76], [0.25, 4.26, 13.02], [-5.08, 8.65, 13.26], [-8.98, 7.6, 13.43], [-7.07, 8.57, 13.8], [-0.05, 2.28, 13.88], [2.12, 5.0, 14.04], [-1.3, 5.48, 14.11], [0.6, 6.45, 14.48], [-6.41, 12.17, 14.66], [1.82, 3.02, 14.89], [-1.04, 3.73, 15.15], [-0.5, 1.24, 15.6], [-6.47, 8.72, 15.86], [-1.36, 6.34, 16.1], [2.07, 5.28, 16.27], [-6.47, 13.03, 16.64], [0.55, 6.74, 16.72], [-4.6, 9.45, 16.88], [-8.03, 9.93, 16.95], [-6.12, 10.91, 17.32], [0.43, 3.08, 17.5], [-4.91, 7.48, 17.73], [-7.77, 8.18, 17.99], [0.11, 5.7, 18.44], [-2.76, 6.4, 18.7], [2.35, 4.03, 18.94], [-4.66, 9.74, 19.11], [0.37, 3.95, 19.48], [-6.17, 11.2, 19.56], [-8.21, 7.14, 19.72], [-4.31, 7.62, 19.79], [0.72, 1.83, 20.16], [-6.3, 7.54, 20.34], [-1.19, 5.16, 20.57], [3.28, 5.87, 20.83], [-6.6, 10.16, 21.32], [0.98, 4.09, 21.52], [-4.37, 8.48, 21.79], [-8.25, 7.44, 21.98], [-6.34, 8.4, 22.4], [0.7, 2.13, 22.37], [2.87, 4.82, 22.56], [-0.61, 5.31, 22.6], [1.29, 6.27, 22.96], [-5.69, 12.07, 23.22], [-7.89, 9.67, 23.5], [-0.43, 3.53, 23.55], [0.3, 1.15, 24.16], [-5.55, 8.45, 24.37], [-0.65, 6.06, 24.64], [2.77, 5.24, 24.76], [-2.65, 6.03, 25.17], [1.22, 6.61, 25.12], [-0.84, 2.53, 25.27], [-7.59, 10.15, 25.79], [-5.44, 10.9, 25.96], [0.74, 3.44, 26.15], [-4.08, 7.18, 26.29], [-7.12, 8.29, 26.34], [-1.21, 1.42, 7.19], [0.07, 8.88, 7.45], [-9.36, 6.33, 7.5], [-5.83, 5.47, 7.7], [-4.01, 6.47, 8.13], [-0.28, 6.9, 8.19], [-2.24, 2.65, 8.38], [-1.36, 10.19, 8.46], [-3.65, 4.3, 8.79], [-3.43, 10.19, 8.84], [1.67, 7.64, 9.31], [-1.3, 8.32, 9.45], [-7.87, 5.91, 9.98], [-3.48, 6.56, 10.18], [-5.65, 4.11, 10.4], [-2.21, 3.12, 10.6], [-3.47, 10.88, 10.92], [-3.73, 4.58, 11.03], [-1.59, 7.32, 11.2], [2.31, 7.77, 11.31], [-3.12, 8.77, 11.64], [0.31, 7.74, 11.84], [-5.02, 12.1, 12.04], [-4.76, 6.01, 12.3], [-4.21, 3.56, 12.76], [-2.87, 11.03, 13.02], [-1.97, 1.88, 13.26], [-1.65, 7.6, 13.43], [0.25, 8.57, 13.8], [-3.17, 9.05, 13.88], [-5.21, 5.0, 14.04], [-4.42, 12.25, 14.11], [-6.72, 6.45, 14.48], [-3.29, 5.4, 14.66], [-1.3, 9.79, 14.89], [-4.16, 10.49, 15.15], [-3.61, 8.01, 15.6], [0.85, 8.72, 15.86], [-8.69, 6.34, 16.1], [-5.26, 5.28, 16.27], [-3.35, 6.26, 16.64], [-6.78, 6.74, 16.72], [-1.49, 2.68, 16.88], [-0.7, 9.93, 16.95], [-3.0, 4.14, 17.32], [-2.69, 9.85, 17.5], [2.42, 7.48, 17.73], [-0.44, 8.18, 17.99], [-7.22, 5.7, 18.44], [-5.87, 13.17, 18.7], [-4.97, 4.03, 18.94], [-1.54, 2.97, 19.11], [-2.75, 10.72, 19.48], [-3.06, 4.43, 19.56], [-0.88, 7.14, 19.72], [-1.19, 0.85, 19.79], [-2.4, 8.6, 20.16], [1.03, 7.54, 20.34], [-4.3, 11.93, 20.57], [-4.05, 5.87, 20.83], [-3.5, 3.4, 21.27], [-2.18, 10.85, 21.56], [-1.24, 1.67, 21.78], [-0.95, 7.43, 21.95], [0.96, 8.42, 22.25], [-2.48, 8.88, 22.43], [-4.53, 4.85, 22.56], [-7.92, 5.3, 22.68], [-6.04, 6.28, 23.01], [-2.61, 5.27, 23.16], [-0.58, 9.63, 23.37], [-3.42, 10.33, 23.74], [-2.79, 7.85, 24.19], [1.5, 8.49, 24.28], [-7.96, 6.16, 24.72], [-4.61, 5.09, 24.8], [-5.75, 12.94, 25.22], [-6.08, 6.66, 25.33], [-3.89, 9.25, 25.46], [-4.21, 2.95, 25.38], [-2.36, 3.9, 25.7], [-1.89, 9.59, 26.14], [3.02, 7.43, 26.21], [0.41, 7.94, 26.5], [-1.89, 5.04, 37.59], [-2.57, 7.86, 37.59], [-3.62, 6.17, 35.81], [-0.83, 6.74, 35.73], [-1.89, 5.04, 33.82], [-2.57, 7.86, 33.82], [-3.59, 6.14, 31.96], [-0.8, 6.76, 31.92], [-1.85, 5.08, 29.96], [-2.52, 7.83, 30.02], [-3.77, 6.32, 28.18], [-0.95, 6.63, 27.94], [1.6, 2.79, 37.59], [0.91, 5.61, 37.59], [-0.14, 3.92, 35.81], [2.65, 4.48, 35.73], [1.59, 2.79, 33.82], [0.91, 5.61, 33.82], [-0.16, 3.94, 31.91], [2.61, 4.49, 31.89], [1.54, 2.72, 29.92], [0.9, 5.71, 29.96], [0.07, 4.05, 28.07], [2.72, 4.48, 28.23], [-5.37, 7.3, 37.59], [-6.05, 10.12, 37.59], [-7.11, 8.43, 35.81], [-4.31, 8.99, 35.73], [-5.37, 7.3, 33.82], [-6.06, 10.12, 33.82], [-7.15, 8.41, 31.97], [-4.31, 8.98, 31.94], [-5.39, 7.24, 30.09], [-6.08, 10.1, 30.07], [-7.13, 8.24, 28.32], [-4.33, 9.0, 28.31], [0.22, 8.43, 37.59], [-4.68, 4.48, 37.59], [-1.52, 9.56, 35.81], [-2.94, 3.35, 35.73], [0.22, 8.43, 33.82], [-4.68, 4.48, 33.82], [-1.49, 9.56, 31.96], [-2.9, 3.35, 31.89], [0.23, 8.49, 29.9], [-4.66, 4.47, 29.97], [-1.62, 9.6, 28.15], [-2.96, 3.68, 27.93], [3.7, 6.17, 37.59], [-1.2, 2.22, 37.59], [1.96, 7.3, 35.81], [0.54, 1.1, 35.73], [3.7, 6.17, 33.82], [-1.2, 2.22, 33.82], [1.97, 7.34, 31.92], [0.52, 1.13, 31.92], [3.67, 6.24, 30.01], [-1.19, 2.29, 29.81], [1.91, 7.47, 28.05], [-9.79, 7.47, 27.91], [-3.26, 10.69, 37.59], [-8.16, 6.74, 37.59], [-5.0, 11.81, 35.81], [-6.42, 5.61, 35.73], [-3.26, 10.68, 33.82], [-8.16, 6.73, 33.82], [-5.03, 11.81, 31.99], [-6.42, 5.58, 31.95], [-3.24, 10.68, 30.06], [-8.23, 6.62, 30.03], [-5.02, 11.52, 28.02], [-6.48, 5.58, 28.1]], "largest_force_eV_per_A": 0.041}, "run_times": ["structure search with the learned potential PET-MAD and D3 (240 atoms): 522 s on 16 vCPUs (Intel Xeon).", "r²SCAN+rVV10 potentials and edges of a bulk crystal in our DFT code (12 atoms): 6 s on 16 vCPUs (AMD EPYC).", "HSE06 band edges of a bulk crystal in our DFT code (12 atoms): 7 s on 16 vCPUs (AMD EPYC).", "r²SCAN+rVV10 relaxation of a slab in our DFT code, 5 runs (72 to 240 atoms): 26 to 1,435 s each on 16 vCPUs (AMD EPYC).", "r²SCAN+rVV10 single point of a slab in our DFT code, 2 runs (240 atoms): 345 to 417 s each on 60 vCPUs (AMD EPYC).", "r²SCAN+rVV10 single point of a slab in our DFT code, 3 runs (72 to 168 atoms): 31 to 295 s each on 16 vCPUs (AMD EPYC)."]}